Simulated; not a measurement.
{"series": "Pairs of a vacancy of O with a defect on a site of Zr in monoclinic ZrO2, at the charge -2", "what_changes": "the partner", "about": "These values are gathered from the members' own records, and the series may have further members that aren't given here. A pair of members is compared in the methods that have both. The methods disagree on it if two put it in opposite orders, each by more than any stated margin, and it's otherwise too close to tell if one is within that margin. Signs are counted likewise. A percentage is null where the mean size is within the margin. Agreement between methods doesn't show that they're right.", "quantities": [{"quantity": "the relaxation volume with the Fermi level tied to the valence band's edge, in Å³", "methods_and_checks": ["Plane-wave PAW DFT, from supercells' stresses, with each method on its own lattice. Against measurements, and as a share of their mean size, HSE06 missed the volumes of 12 dopants in Si, Ge, GaAs and diamond by 20% on average, the pressure shifts of 16 levels in Si, Ge, GaAs and InP by 19%, and the traceless dipoles of 6 defects in Si and diamond by 26%, with every clear sign right. Most of those levels' shifts are largely the band's own. No other host was checked, and so no oxide or nitride."], "members": [{"member": "Ca on a site of Zr", "HSE06": 5.9, "DD-r²SCAN": 8.4, "r²SCAN": 8.0}, {"member": "Mg on a site of Zr", "HSE06": -0.7, "DD-r²SCAN": 0.8, "r²SCAN": 0.5}, {"member": "Sr on a site of Zr", "HSE06": 9.3, "DD-r²SCAN": 10.6, "r²SCAN": 10.0}, {"member": "a vacancy of Zr", "HSE06": 3.1, "DD-r²SCAN": 4.9, "r²SCAN": 4.6}], "agreement": {"margin": 0.7, "all methods": {"on_each_member's_sign": {"agree": 3, "disagree": 0, "too_close_to_tell": 1}, "on_each_pair's_order": {"agree": 6, "disagree": 0}}, "DD-r²SCAN against HSE06": {"on_each_member's_sign": {"agree": 3, "disagree": 0, "too_close_to_tell": 1}, "on_each_pair's_order": {"agree": 6, "disagree": 0}, "mean_difference": 1.77, "mean_absolute_difference_as_percent_of_the_mean_size": 37.4, "mean_absolute_difference_in_changes_between_members_as_percent_of_their_mean_size": 11.9}, "r²SCAN against HSE06": {"on_each_member's_sign": {"agree": 3, "disagree": 0, "too_close_to_tell": 1}, "on_each_pair's_order": {"agree": 6, "disagree": 0}, "mean_difference": 1.37, "mean_absolute_difference_as_percent_of_the_mean_size": 28.9, "mean_absolute_difference_in_changes_between_members_as_percent_of_their_mean_size": 13.7}}}]}